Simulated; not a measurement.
{"formula": "Ca2CuGa7", "space_group": "P4mm", "property": "orbital make-up of the electronic states", "method": {"name": "r²SCAN, with Löwdin's projections of the states", "program": "our DFT code", "known_error": "In our tests on 61 crystals, our DFT code and VASP agreed within 0.05 eV on a centre and 1 point on a share nine times in ten, but another choice of orbitals often changes a share by 10 to 60% of itself, and typically moves a centre by 0.1 eV, or by 0.3 for an early metal's d and 0.7 for a metal's p."}, "notes": ["Our DFT code projects the states on free atoms' orbitals, made orthogonal by Löwdin's method, and our own script averages over energy, so counts and shares are approximate.", "A shell's centre is the mean energy of the middle 80% of its filled states, over all its element's atoms, and its marks are the means around their 10% and 90% points. Its count includes its share of the bonds, so a formally empty shell has one too.", "Energies are from the Fermi level, and states are counted down to −12 eV, or −17 for Ga 4s and Ga 4p. A shell may have gaps between its marks, so its centre is a mean and needn't be a level. Weight in a distant band can pull a mark far out, and the centre too.", "Densities of states are of both spins, and are converged to about 5%, except beside narrow peaks and in dips. Those at the Fermi level are averaged over about 0.1 eV, so beside a steep edge they take in its tail.", "The rest of the states lies in shells that aren't named, such as most elements' outer s, or in no orbital, as between the atoms. Most metals' empty p shells aren't projected on, so their neighbours' counts and shares take in part of that weight.", "The empty d shell of Ca is projected on for the shares, and not for the counts.", "The d shell of Ca is wide enough to take in part of the neighbours' states, so its weight at the Fermi level can be too high."], "caution": "The crystal's structure or ground state is in some doubt; see the notes after the results.", "values": {"filled_shells": {"Cu 3d": {"electrons_per_atom": 9.7, "centre_eV": -3.48, "lower_mark_eV": -4.1, "upper_mark_eV": -2.6}, "Ga 4s": {"electrons_per_atom": 1.1, "centre_eV": -6.58, "lower_mark_eV": -10.2, "upper_mark_eV": -2.0}, "Ga 4p": {"electrons_per_atom": 2.4, "centre_eV": -3.51, "lower_mark_eV": -8.4, "upper_mark_eV": -0.8}}, "states_at_the_fermi_level_per_eV_per_atom": 0.2, "mean_states_per_eV_per_atom_in_ranges_from_the_fermi_level": {"−1.5 to 0 eV": 0.34, "−0.3 to 0 eV": 0.25, "0 to 0.3 eV": 0.2, "0 to 1.5 eV": 0.27}, "shares_at_the_fermi_level_percent": {"Ga 4p": 62, "Ca 3d": 17, "Ga 4s": 12, "Cu 3d": 3, "the rest": 5}, "states_at_the_fermi_level_per_eV_per_atom_of_its_element": {"Ca 3d": 0.17, "Cu 3d": 0.059, "Ga 4s": 0.035, "Ga 4p": 0.18}}, "structure": {"cell": {"a": 4.146, "c": 10.996}, "sites": [["Ca", "1a", 0, 0, 0], ["Ca", "1b", 0.5, 0.5, 0.4883], ["Cu", "1a", 0, 0, 0.3768], ["Ga", "1a", 0, 0, 0.5947], ["Ga", "1b", 0.5, 0.5, 0.1073], ["Ga", "1b", 0.5, 0.5, 0.8827], ["Ga", "2c", 0.5, 0, 0.2522], ["Ga", "2c", 0.5, 0, 0.7415]], "relaxed_in": "r²SCAN", "starting_structure": "a guess, made by putting other elements into another crystal's structure, and relaxing or resizing it with learned potentials"}, "ground_state": {"method": "r²SCAN", "program": "our DFT code", "energy_above_hull_meV_per_atom": 0, "magnetic_order": "none"}, "notes_on_the_results": {"notes": ["Within 1.5 eV of the Fermi level the density of states, per eV and atom and averaged over about 0.1 eV, is highest (0.55) at the upper end of that range. Within 1.5 eV of the Fermi level it is lowest (0.16) at +0.55 eV.", "The remaining notes are on the crystal's structure and ground state.", "Learned potentials relaxed some other structures of this formula and put them higher, and DFT didn't calculate them, so one may still be lower."]}, "run_times": {"this_property": ["Our DFT code, r²SCAN single point with density of states, 2 runs (10 atoms, 324 k-points, 1,536-point k-mesh for the density of states): 30 to 38 s each on 16 vCPUs (AMD EPYC).", "Of these, the runs added for the analysis of the shells (methods run: r²SCAN) used 8.0 vCPU-minutes.", "Of these, the runs added for the analysis of the Fermi level (methods run: r²SCAN) used 10 vCPU-minutes.", "A calculation may also rest on runs that weren't added for it."]}}